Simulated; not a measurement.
{"material": "F-43m GaP(110) on Pbcn BiVO₄(010)", "family": "junctions of semiconductors and insulators", "design": {"substrate": "BiVO4 Pbcn", "film": "GaP", "fit": 1}, "method": "One abrupt interface between two stoichiometric slabs in vacuum, at 0 K, with the film strained to the substrate. Indices are on the axes of each space group's standard setting. Each crystal was relaxed beforehand in r²SCAN+rVV10 in VASP. The learned potential PET-MAD ranked its faces and endings, and with D3 chose the arrangement, and but for magnetic metals and some other magnets set the film's thinning and inner displacements and each slab's far face, which DFT holds as they are. r²SCAN+rVV10 in our DFT code (PAW, 480 eV, dipole correction) relaxed up to 6 Å on each side of the interface, and the same atoms of each slab alone, for up to three pairs of endings. The values are those of the pair with the highest work of separation less the cost of its two cuts, which is the potential's less what the bare slabs gain in DFT. Band edges are those of the unstrained bulk crystals in HSE06, plus any spin–orbit shift from r²SCAN in VASP, lined up by the atoms' potentials in each slab's middle, and followed to the interface along any field there.", "check_against_measurements": {"summary": "The valence offsets were compared with published measurements on 103 pairs, whatever face was measured, and the conduction offsets on 40, many of them derived from measured gaps. They were 0.91 and 0.93 eV off (root mean square). Half of the valence offsets were within 0.38 eV, but 19 missed by over 1 eV, and the worst by 3.9 eV. Sorted afterwards, those with a face that is said to be made neutral by a partly filled plane, or with a warning of a field, did no better than predicting no change, and those with a gap of over 6 eV were about 1.2 eV off. The work and the dipole are unchecked. About a fifth of the library was added after this comparison: most of its magnets, ordered alloys and semimetals, every crystal of over 24 atoms, and those with Pr, Nd or a noble gas.", "properties": {"valence offset": {"bar": "missed, with a mean error in a change of 0.92 eV, against a bar of 0.35 and 1.76 for predicting no change", "least_change_taken_as_resolved": "0.95 eV"}, "conduction offset": {"bar": "missed, with a mean error in a change of 0.70 eV, against a bar of 0.35 and 1.42 for predicting no change", "least_change_taken_as_resolved": "0.95 eV"}}}, "warnings": ["Nothing tests how far the two crystals would react in time, or whether this interface could be grown. Other faces, endings or oxygen contents can give very different values."], "caution": "Some of these results are doubtful; see the notes after them.", "substrate": {"formula": "BiVO4", "space_group": "Pbcn", "lattice_lengths_A": [5.014, 11.925, 5.257], "face": "(010)", "cells_in_the_ending": 1, "outer_planes_before_relaxing": "O₂, BiV at 1.0 Å, O₂ at 1.9 Å, O₂ at 2.7 Å", "on_the_relaxed_bare_face": "each element's outermost atom lies at a depth of 0.0 Å for O, 0.9 Å for V and 1.0 Å for Bi", "hse06_gap_eV": 3.55, "r2scan_rvv10_gap_without_spin_orbit_coupling_eV": 2.7, "spin_orbit_coupling_included": true, "bare_ionisation_energy_eV": 8.15, "bare_electron_affinity_eV": 4.6}, "film": {"formula": "GaP", "space_group": "F-43m", "lattice_lengths_A": [5.434, 5.434, 5.434], "face": "(110)", "cells_in_the_ending": 1, "outer_planes_before_relaxing": "GaP, GaP at 1.9 Å", "on_the_relaxed_bare_face": "each element's outermost atom lies at a depth of 0.0 Å for P and 0.6 Å for Ga", "note": "The lattice lengths are the unstrained crystal's, and the bare levels the strained film's.", "hse06_gap_eV": 2.21, "r2scan_rvv10_gap_without_spin_orbit_coupling_eV": 1.79, "spin_orbit_coupling_included": true, "bare_ionisation_energy_eV": 5.66, "bare_electron_affinity_eV": 3.45}, "fit": "4 cells of GaP(110) on 3 of BiVO₄(010), with [001] along [001], in 79.1 Å² and 224 atoms; the film is strained by −2.1% and −3.3% in the plane and +1.8% along its normal", "values": {"valence_offset_eV": 2.77, "conduction_offset_eV": 1.44, "work_of_separation_J_per_m2": 0.47, "shortest_distance_across_A": 1.94, "interface_dipole_eV": 0.29, "alignment": "staggered (type II), with the lower conduction edge in BiVO₄ and the higher valence edge in GaP"}, "standard_errors": {}, "definitions": {"valence_offset_eV": "The film's valence edge less the substrate's.", "conduction_offset_eV": "The film's conduction edge less the substrate's.", "work_of_separation_J_per_m2": "The energy to part the interface into two relaxed slabs, with the film still strained.", "shortest_distance_across_A": "The shortest distance between an atom of the substrate and one of the film.", "interface_dipole_eV": "How far joining raises the film's levels against the substrate's, from where a common vacuum level puts them."}, "search": ["the learned potential PET-MAD, with D3's dispersion, relaxed 32 placings, and has a work of separation of 0.55 J/m² for this one", "BiVO₄ ends, before relaxing and in one cell of its face, in O₂, BiV at 1.0 Å, O₂ at 1.9 Å, O₂ at 2.7 Å", "GaP ends, before relaxing and in one cell of its face, in GaP, GaP at 1.9 Å"], "other_endings": [], "bonding": "shortest distance across 1.94 Å (Ga–O, the film's atom first); contacts within 1.17 times their covalent radii and 0.7 Å of both atoms' shortest: Ga–O 3.8 per nm² at 1.94–2.00 Å, P–Bi 1.3 per nm² at 2.89 Å", "structure": {"cell_A": [[0.0, 5.257, 0.0], [-15.041, 0.0, 0.0], [0.0, 0.0, 56.0]], "symbols": "O O Bi V O O O O V Bi O O O O Bi V O O O O V Bi O O O O Bi V O O O O V Bi O O O O Bi V O O O O V Bi O O O O Bi V O O O O V Bi O O O O Bi V O O O O V Bi O O O O Bi V O O O O V Bi O O O O Bi V O O O O V Bi O O O O Bi V O O O O V Bi O O O O Bi V O O O O V Bi O O O O Bi V O O O O V Bi O O O O Bi V O O O O V Bi O O Ga P Ga P Ga P Ga P Ga P Ga P Ga P Ga P Ga P Ga P Ga P Ga P Ga P Ga P Ga P Ga P Ga P Ga P Ga P Ga P Ga P Ga P Ga P Ga P Ga P Ga P Ga P Ga P Ga P Ga P Ga P Ga P Ga P Ga P Ga P Ga P Ga P Ga P Ga P Ga P", "substrate_atoms": 144, "positions_from_the_learned_potential_A": [[-6.76, 0.2, 6.79], [-8.29, 2.43, 6.8], [-10.03, 3.94, 7.76], [-7.52, 1.31, 7.75], [-6.24, 2.21, 8.66], [-8.8, 0.42, 8.66], [-8.83, 3.08, 9.51], [-6.21, 4.8, 9.51], [-7.52, 3.94, 10.35], [-10.03, 1.32, 10.46], [-8.24, 5.05, 11.38], [-6.81, 2.84, 11.38], [-9.29, 2.41, 12.74], [-5.75, 0.21, 12.74], [-7.52, 3.94, 13.63], [-10.03, 1.31, 13.78], [-8.75, 0.44, 14.64], [-6.29, 2.19, 14.64], [-6.29, 4.82, 15.45], [-8.75, 3.07, 15.45], [-10.03, 3.94, 16.3], [-7.52, 1.31, 16.46], [-5.75, 2.84, 17.35], [-9.29, 5.04, 17.35], [-6.78, 0.21, 18.7], [-8.26, 2.41, 18.7], [-10.03, 3.94, 19.59], [-7.52, 1.31, 19.75], [-6.24, 2.19, 20.6], [-8.8, 0.44, 20.6], [-8.8, 3.07, 21.41], [-6.24, 4.82, 21.41], [-7.52, 3.94, 22.27], [-10.03, 1.31, 22.42], [-8.26, 5.04, 23.31], [-6.78, 2.84, 23.31], [-9.35, 2.44, 24.92], [-5.8, 0.18, 24.73], [-7.38, 3.99, 25.46], [-10.06, 1.26, 25.86], [-8.57, 0.31, 26.49], [-6.24, 2.02, 26.72], [-6.42, 4.5, 27.62], [-9.49, 2.33, 27.8], [-10.2, 3.77, 28.5], [-7.63, 1.0, 28.38], [-5.01, 3.17, 29.81], [-8.91, 4.58, 29.17], [-1.75, 0.2, 6.79], [-3.27, 2.43, 6.8], [-5.01, 3.94, 7.76], [-2.51, 1.31, 7.75], [-1.23, 2.21, 8.66], [-3.78, 0.42, 8.66], [-3.81, 3.08, 9.51], [-1.2, 4.8, 9.51], [-2.51, 3.94, 10.35], [-5.01, 1.32, 10.46], [-3.22, 5.05, 11.38], [-1.79, 2.84, 11.38], [-4.28, 2.41, 12.74], [-0.74, 0.21, 12.74], [-2.51, 3.94, 13.63], [-5.01, 1.31, 13.78], [-3.74, 0.44, 14.64], [-1.28, 2.19, 14.64], [-1.28, 4.82, 15.45], [-3.74, 3.07, 15.45], [-5.01, 3.94, 16.3], [-2.51, 1.31, 16.46], [-0.74, 2.84, 17.35], [-4.28, 5.04, 17.35], [-1.77, 0.21, 18.7], [-3.24, 2.41, 18.7], [-5.01, 3.94, 19.59], [-2.51, 1.31, 19.75], [-1.23, 2.19, 20.6], [-3.79, 0.44, 20.6], [-3.79, 3.07, 21.41], [-1.23, 4.82, 21.41], [-2.51, 3.94, 22.27], [-5.01, 1.31, 22.42], [-3.24, 5.04, 23.31], [-1.77, 2.84, 23.31], [-4.44, 2.54, 24.68], [-0.78, 0.26, 24.68], [-2.49, 4.02, 25.51], [-5.02, 1.36, 25.71], [-3.63, 0.57, 26.4], [-1.16, 2.28, 26.58], [-1.36, 4.82, 27.37], [-3.71, 3.21, 27.44], [-4.87, 4.08, 28.41], [-2.47, 1.37, 28.31], [-0.81, 3.07, 29.5], [-4.31, 0.29, 28.95], [-11.78, 0.2, 6.79], [-13.3, 2.43, 6.8], [-15.04, 3.94, 7.76], [-12.54, 1.31, 7.75], [-11.25, 2.21, 8.66], [-13.81, 0.42, 8.66], [-13.84, 3.08, 9.51], [-11.23, 4.8, 9.51], [-12.54, 3.94, 10.35], [-0.0, 1.32, 10.46], [-13.25, 5.05, 11.38], [-11.82, 2.84, 11.38], [-14.3, 2.41, 12.74], [-10.76, 0.21, 12.74], [-12.53, 3.94, 13.63], [0.0, 1.31, 13.78], [-13.76, 0.44, 14.64], [-11.31, 2.19, 14.64], [-11.31, 4.82, 15.45], [-13.76, 3.07, 15.45], [0.0, 3.94, 16.3], [-12.53, 1.31, 16.46], [-10.76, 2.84, 17.35], [-14.3, 5.04, 17.35], [-11.8, 0.21, 18.7], [-13.27, 2.41, 18.7], [0.0, 3.94, 19.59], [-12.53, 1.31, 19.75], [-11.26, 2.19, 20.6], [-13.81, 0.44, 20.6], [-13.81, 3.07, 21.41], [-11.26, 4.82, 21.41], [-12.53, 3.94, 22.27], [0.0, 1.31, 22.42], [-13.27, 5.04, 23.31], [-11.8, 2.84, 23.31], [-14.22, 2.41, 24.7], [-10.66, 0.17, 24.73], [-12.45, 3.88, 25.5], [-15.02, 1.33, 25.71], [-13.81, 0.38, 26.58], [-11.59, 2.04, 26.41], [-11.07, 4.79, 27.38], [-13.77, 3.05, 27.59], [-0.06, 4.01, 28.28], [-12.66, 1.26, 28.34], [-11.4, 3.39, 29.7], [-14.46, 0.02, 29.1], [-13.72, 4.95, 48.59], [-11.84, 3.81, 49.21], [-11.83, 2.71, 47.1], [-13.72, 1.36, 46.99], [-13.71, 0.06, 45.04], [-11.84, 3.96, 45.08], [-11.83, 2.71, 43.11], [-13.71, 1.36, 43.11], [-13.71, 0.08, 41.16], [-11.83, 3.99, 41.16], [-11.83, 2.71, 39.2], [-13.71, 1.36, 39.2], [-13.71, 0.08, 37.24], [-11.83, 3.99, 37.24], [-11.85, 2.72, 35.27], [-13.72, 1.36, 35.28], [-13.7, 0.16, 33.22], [-11.82, 4.07, 33.37], [-11.66, 2.71, 31.51], [-13.58, 1.46, 31.3], [-2.44, 4.95, 48.59], [-0.56, 3.81, 49.21], [-0.55, 2.71, 47.1], [-2.43, 1.36, 46.99], [-2.43, 0.06, 45.04], [-0.55, 3.96, 45.08], [-0.55, 2.71, 43.11], [-2.43, 1.36, 43.11], [-2.43, 0.08, 41.16], [-0.55, 3.99, 41.16], [-0.55, 2.71, 39.2], [-2.43, 1.36, 39.2], [-2.43, 0.08, 37.24], [-0.55, 3.99, 37.24], [-0.55, 2.73, 35.23], [-2.42, 1.33, 35.27], [-2.45, 0.04, 33.27], [-0.53, 4.02, 33.25], [-0.57, 2.55, 31.38], [-2.46, 1.23, 31.28], [-6.2, 4.95, 48.59], [-4.32, 3.81, 49.21], [-4.31, 2.71, 47.1], [-6.19, 1.36, 46.99], [-6.19, 0.06, 45.04], [-4.31, 3.96, 45.08], [-4.31, 2.71, 43.11], [-6.19, 1.36, 43.11], [-6.19, 0.08, 41.16], [-4.31, 3.99, 41.16], [-4.31, 2.71, 39.2], [-6.19, 1.36, 39.2], [-6.19, 0.08, 37.24], [-4.31, 3.99, 37.24], [-4.29, 2.69, 35.29], [-6.18, 1.34, 35.31], [-6.19, 5.25, 33.38], [-4.32, 3.92, 33.32], [-4.45, 2.42, 31.49], [-6.29, 1.05, 31.34], [-9.96, 4.95, 48.59], [-8.08, 3.81, 49.21], [-8.07, 2.71, 47.1], [-9.96, 1.36, 46.99], [-9.95, 0.06, 45.04], [-8.07, 3.96, 45.08], [-8.07, 2.71, 43.11], [-9.95, 1.36, 43.11], [-9.95, 0.08, 41.16], [-8.07, 3.99, 41.16], [-8.07, 2.71, 39.2], [-9.95, 1.36, 39.2], [-9.95, 0.08, 37.24], [-8.07, 3.99, 37.24], [-8.07, 2.66, 35.36], [-9.97, 1.37, 35.33], [-9.95, 0.13, 33.34], [-8.11, 3.98, 33.47], [-8.08, 2.32, 31.9], [-9.95, 1.21, 31.3]], "relaxed_positions_A": [[-6.76, 0.2, 6.79], [-8.29, 2.43, 6.8], [-10.03, 3.94, 7.76], [-7.52, 1.31, 7.75], [-6.24, 2.21, 8.66], [-8.8, 0.42, 8.66], [-8.83, 3.08, 9.51], [-6.21, 4.8, 9.51], [-7.52, 3.94, 10.35], [-10.03, 1.32, 10.46], [-8.24, 5.05, 11.38], [-6.81, 2.84, 11.38], [-9.29, 2.41, 12.74], [-5.75, 0.21, 12.74], [-7.52, 3.94, 13.63], [-10.03, 1.31, 13.78], [-8.75, 0.44, 14.64], [-6.29, 2.19, 14.64], [-6.29, 4.82, 15.45], [-8.75, 3.07, 15.45], [-10.03, 3.94, 16.3], [-7.52, 1.31, 16.46], [-5.75, 2.84, 17.35], [-9.29, 5.04, 17.35], [-6.78, 0.21, 18.7], [-8.26, 2.41, 18.7], [-10.03, 3.94, 19.59], [-7.52, 1.31, 19.75], [-6.24, 2.19, 20.6], [-8.8, 0.44, 20.6], [-8.8, 3.07, 21.41], [-6.24, 4.82, 21.41], [-7.52, 3.94, 22.27], [-10.03, 1.31, 22.42], [-8.26, 5.04, 23.31], [-6.78, 2.84, 23.31], [-9.37, 2.43, 24.84], [-5.8, 0.17, 24.71], [-7.37, 4.03, 25.51], [-10.06, 1.27, 25.82], [-8.56, 0.34, 26.46], [-6.22, 2.0, 26.74], [-6.43, 4.5, 27.6], [-9.49, 2.32, 27.75], [-10.2, 3.75, 28.46], [-7.64, 1.0, 28.4], [-4.99, 3.18, 29.79], [-8.9, 4.55, 29.14], [-1.75, 0.2, 6.79], [-3.27, 2.43, 6.8], [-5.01, 3.94, 7.76], [-2.51, 1.31, 7.75], [-1.23, 2.21, 8.66], [-3.78, 0.42, 8.66], [-3.81, 3.08, 9.51], [-1.2, 4.8, 9.51], [-2.51, 3.94, 10.35], [-5.01, 1.32, 10.46], [-3.22, 5.05, 11.38], [-1.79, 2.84, 11.38], [-4.28, 2.41, 12.74], [-0.74, 0.21, 12.74], [-2.51, 3.94, 13.63], [-5.01, 1.31, 13.78], [-3.74, 0.44, 14.64], [-1.28, 2.19, 14.64], [-1.28, 4.82, 15.45], [-3.74, 3.07, 15.45], [-5.01, 3.94, 16.3], [-2.51, 1.31, 16.46], [-0.74, 2.84, 17.35], [-4.28, 5.04, 17.35], [-1.77, 0.21, 18.7], [-3.24, 2.41, 18.7], [-5.01, 3.94, 19.59], [-2.51, 1.31, 19.75], [-1.23, 2.19, 20.6], [-3.79, 0.44, 20.6], [-3.79, 3.07, 21.41], [-1.23, 4.82, 21.41], [-2.51, 3.94, 22.27], [-5.01, 1.31, 22.42], [-3.24, 5.04, 23.31], [-1.77, 2.84, 23.31], [-4.45, 2.54, 24.64], [-0.8, 0.28, 24.66], [-2.49, 4.03, 25.56], [-5.02, 1.36, 25.7], [-3.61, 0.58, 26.37], [-1.09, 2.31, 26.61], [-1.39, 4.83, 27.36], [-3.7, 3.23, 27.42], [-4.87, 4.08, 28.4], [-2.44, 1.36, 28.37], [-0.8, 3.11, 29.5], [-4.31, 0.31, 28.91], [-11.78, 0.2, 6.79], [-13.3, 2.43, 6.8], [-15.04, 3.94, 7.76], [-12.54, 1.31, 7.75], [-11.25, 2.21, 8.66], [-13.81, 0.42, 8.66], [-13.84, 3.08, 9.51], [-11.23, 4.8, 9.51], [-12.54, 3.94, 10.35], [-0.0, 1.32, 10.46], [-13.25, 5.05, 11.38], [-11.82, 2.84, 11.38], [-14.3, 2.41, 12.74], [-10.76, 0.21, 12.74], [-12.53, 3.94, 13.63], [0.0, 1.31, 13.78], [-13.76, 0.44, 14.64], [-11.31, 2.19, 14.64], [-11.31, 4.82, 15.45], [-13.76, 3.07, 15.45], [0.0, 3.94, 16.3], [-12.53, 1.31, 16.46], [-10.76, 2.84, 17.35], [-14.3, 5.04, 17.35], [-11.8, 0.21, 18.7], [-13.27, 2.41, 18.7], [0.0, 3.94, 19.59], [-12.53, 1.31, 19.75], [-11.26, 2.19, 20.6], [-13.81, 0.44, 20.6], [-13.81, 3.07, 21.41], [-11.26, 4.82, 21.41], [-12.53, 3.94, 22.27], [0.0, 1.31, 22.42], [-13.27, 5.04, 23.31], [-11.8, 2.84, 23.31], [-14.21, 2.4, 24.67], [-10.66, 0.16, 24.68], [-12.42, 3.9, 25.54], [-15.01, 1.33, 25.7], [-13.82, 0.39, 26.58], [-11.59, 2.03, 26.37], [-11.05, 4.75, 27.32], [-13.71, 3.08, 27.66], [-0.06, 4.02, 28.26], [-12.68, 1.28, 28.43], [-11.4, 3.36, 29.64], [-14.53, 0.1, 29.05], [-13.71, 4.96, 48.59], [-11.83, 3.81, 49.21], [-11.82, 2.72, 47.1], [-13.7, 1.36, 46.99], [-13.7, 0.06, 45.04], [-11.82, 3.97, 45.08], [-11.82, 2.71, 43.11], [-13.7, 1.37, 43.11], [-13.7, 0.08, 41.16], [-11.82, 3.99, 41.16], [-11.82, 2.71, 39.2], [-13.7, 1.37, 39.2], [-13.7, 0.08, 37.24], [-11.82, 3.99, 37.24], [-11.84, 2.73, 35.28], [-13.71, 1.37, 35.26], [-13.68, 0.17, 33.22], [-11.8, 4.09, 33.35], [-11.65, 2.71, 31.52], [-13.57, 1.47, 31.27], [-2.43, 4.96, 48.59], [-0.55, 3.81, 49.21], [-0.54, 2.72, 47.1], [-2.42, 1.36, 46.99], [-2.42, 0.06, 45.04], [-0.54, 3.97, 45.08], [-0.54, 2.71, 43.11], [-2.42, 1.37, 43.11], [-2.42, 0.08, 41.16], [-0.54, 3.99, 41.16], [-0.54, 2.71, 39.2], [-2.42, 1.37, 39.2], [-2.42, 0.08, 37.24], [-0.54, 3.99, 37.24], [-0.54, 2.74, 35.24], [-2.41, 1.34, 35.25], [-2.44, 0.04, 33.28], [-0.51, 4.03, 33.24], [-0.56, 2.57, 31.4], [-2.44, 1.23, 31.26], [-6.19, 4.96, 48.59], [-4.31, 3.81, 49.21], [-4.3, 2.72, 47.1], [-6.18, 1.36, 46.99], [-6.18, 0.06, 45.04], [-4.3, 3.97, 45.08], [-4.3, 2.71, 43.11], [-6.18, 1.37, 43.11], [-6.18, 0.08, 41.16], [-4.3, 3.99, 41.16], [-4.3, 2.71, 39.2], [-6.18, 1.37, 39.2], [-6.18, 0.08, 37.24], [-4.3, 3.99, 37.24], [-4.29, 2.69, 35.3], [-6.17, 1.34, 35.29], [-6.19, 5.25, 33.38], [-4.31, 3.91, 33.3], [-4.45, 2.41, 31.49], [-6.3, 1.04, 31.31], [-9.95, 4.96, 48.59], [-8.07, 3.81, 49.21], [-8.06, 2.72, 47.1], [-9.94, 1.36, 46.99], [-9.94, 0.06, 45.04], [-8.06, 3.97, 45.08], [-8.06, 2.71, 43.11], [-9.94, 1.37, 43.11], [-9.94, 0.08, 41.16], [-8.06, 3.99, 41.16], [-8.06, 2.71, 39.2], [-9.94, 1.37, 39.2], [-9.94, 0.08, 37.24], [-8.06, 3.99, 37.24], [-8.06, 2.67, 35.36], [-9.96, 1.38, 35.31], [-9.92, 0.15, 33.33], [-8.09, 3.98, 33.45], [-8.07, 2.34, 31.87], [-9.93, 1.21, 31.25]], "largest_force_eV_per_A": 0.037}, "notes_on_the_results": {"known_limit": "Our DFT code often warns that a k-mesh, which is shifted off Γ, lacks the crystal's symmetry. For 107 bulk crystals with that warning, the HSE06 gaps were within 0.1 eV of VASP's. Its effect on the slabs is untested. Pbcn BiVO₄'s gap here, which adds spin–orbit shifts from r²SCAN in VASP to HSE06's edges at a set of k-points, is probably wider than HSE06's own. "}, "run_times": ["structure search with the learned potential PET-MAD and D3 (224 atoms): 576 s on 16 vCPUs (AMD EPYC).", "r²SCAN+rVV10 potentials and edges of a bulk crystal in our DFT code, 2 runs (2 to 24 atoms): 3 to 9 s each on 16 vCPUs (AMD EPYC).", "HSE06 band edges of a bulk crystal in our DFT code (24 atoms): 12 s on 60 vCPUs (AMD EPYC).", "HSE06 band edges of a bulk crystal in our DFT code (2 atoms): 8 s on 16 vCPUs (Intel Xeon).", "r²SCAN+rVV10 relaxation of a slab in our DFT code, 3 runs (80 to 224 atoms): 83 to 1,521 s each on 16 vCPUs (AMD EPYC, Intel Xeon).", "r²SCAN+rVV10 single point of a slab in our DFT code, 3 runs (80 to 224 atoms): 46 to 329 s each on 16 vCPUs (AMD EPYC, Intel Xeon)."]}